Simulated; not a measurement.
{"material": "amorphous Si₆₁Al₃₉ oxide", "family": "silicate, aluminate and oxynitride glasses", "design": {"Al": 39, "Mg": 0, "Sr": 0, "La": 0, "Y": 0, "Sc": 0, "Ta": 0, "Ti": 0, "nitrogen": 0}, "nominal_atomic_percent": {"Si": 21.75, "Al": 13.9, "O": 64.35}, "method": "One small cell of this glass, which a learned potential quenched from the melt. r²SCAN in the DFT code relaxed the atoms without spin, in a cell whose volume the potential had set, and HSE06 was run on the result. A gap lies between a cell's highest filled and lowest empty levels at Γ, so tail and defect states count. The formation energy is from the elements' crystals and O₂ and N₂ molecules, with no correction. The quench is many orders of magnitude faster than any real melt's, and the glass has no hydrogen or pores, so a deposited film may be denser or lighter. This composition may crystallise or unmix when it is really melted.", "check_against_measurements": "None of these values has been checked against measurements.", "atoms_in_the_cell": {"Al": 10, "O": 49, "Si": 17}, "shows_crystalline_order": false, "formation_energy_ev_per_atom": -2.971, "r2scan_gap_ev": 4.936, "hse06_gap_ev": 6.024, "relaxation": {"converged": true, "steps": 4, "energy_change_ev": -0.073, "largest_force_left_ev_per_angstrom": 0.037}, "structure_from_the_learned_potential": {"cubic_cell_side_angstrom": 10.233, "positions_angstrom": {"Al": [[6.131, 4.742, 5.799], [0.294, 6.865, 7.016], [1.349, 5.271, 8.982], [7.052, 10.066, 5.461], [1.766, 6.228, 1.991], [0.232, 0.096, 0.291], [9.224, 1.927, 6.219], [0.122, 2.3, 8.639], [9.462, 6.329, 3.963], [3.326, 5.364, 6.962]], "O": [[0.01, 6.837, 5.363], [3.201, 1.624, 5.675], [5.295, 9.156, 10.061], [8.954, 3.009, 7.624], [1.616, 3.401, 8.845], [1.071, 2.679, 4.468], [7.803, 6.756, 3.548], [6.717, 5.476, 1.436], [6.709, 4.463, 4.013], [1.989, 4.872, 3.057], [9.361, 4.606, 3.895], [5.216, 3.361, 6.116], [3.993, 0.469, 1.416], [9.909, 5.414, 8.054], [1.642, 1.067, 0.374], [5.129, 6.307, 3.394], [6.664, 0.391, 1.518], [8.363, 8.654, 1.836], [7.465, 9.235, 8.553], [1.56, 5.839, 0.323], [9.837, 8.323, 7.671], [7.654, 4.658, 9.286], [5.2, 8.705, 2.508], [3.649, 2.776, 0.192], [4.031, 2.032, 8.004], [3.777, 4.673, 8.517], [0.721, 1.918, 6.813], [2.864, 7.443, 2.579], [6.613, 8.371, 5.669], [6.449, 6.936, 9.419], [7.591, 5.06, 6.664], [2.434, 4.073, 6.202], [4.914, 6.074, 6.229], [0.366, 3.083, 2.034], [0.335, 8.65, 0.514], [0.097, 6.9, 2.464], [2.733, 2.34, 2.557], [9.271, 0.781, 1.601], [5.017, 8.262, 7.65], [8.243, 2.48, 4.95], [8.021, 2.953, 2.301], [8.821, 6.608, 0.319], [8.544, 0.276, 6.562], [5.726, 0.791, 6.108], [7.806, 0.043, 3.894], [9.804, 0.441, 8.864], [9.411, 2.694, 10.077], [4.101, 8.141, 4.923], [1.941, 6.335, 7.595]], "Si": [[3.327, 3.184, 8.914], [7.385, 5.925, 0.019], [1.919, 2.604, 5.843], [9.282, 2.488, 1.397], [4.236, 7.683, 3.334], [4.631, 1.908, 6.447], [8.479, 4.565, 7.895], [7.973, 10.127, 2.328], [5.19, 7.777, 6.095], [9.536, 7.692, 1.259], [8.165, 3.582, 3.812], [6.614, 5.863, 3.007], [5.282, 9.784, 1.308], [1.563, 3.348, 3.055], [8.925, 9.591, 7.918], [2.961, 1.645, 1.133], [6.081, 8.413, 8.883]]}}, "structure_relaxed_by_dft": {"cubic_cell_side_angstrom": 10.233, "positions_angstrom": {"Al": [[6.141, 4.734, 5.804], [0.311, 6.881, 7.003], [1.365, 5.284, 8.991], [7.057, 10.053, 5.459], [1.769, 6.219, 2.006], [0.231, 0.075, 0.293], [9.244, 1.936, 6.219], [0.141, 2.304, 8.661], [9.463, 6.338, 3.972], [3.334, 5.351, 6.97]], "O": [[0.037, 6.855, 5.353], [3.231, 1.614, 5.615], [5.295, 9.156, 10.064], [8.988, 3.027, 7.629], [1.607, 3.411, 8.836], [1.068, 2.682, 4.474], [7.806, 6.76, 3.542], [6.695, 5.494, 1.431], [6.715, 4.475, 4.015], [1.986, 4.865, 3.08], [9.353, 4.611, 3.898], [5.247, 3.344, 6.126], [3.962, 0.464, 1.387], [9.905, 5.447, 8.065], [1.613, 1.085, 0.366], [5.13, 6.326, 3.403], [6.642, 0.381, 1.525], [8.355, 8.651, 1.818], [7.467, 9.225, 8.541], [1.554, 5.82, 0.343], [9.838, 8.329, 7.673], [7.652, 4.662, 9.285], [5.176, 8.727, 2.524], [3.627, 2.782, 0.179], [3.997, 2.027, 7.976], [3.774, 4.682, 8.533], [0.746, 1.896, 6.804], [2.86, 7.447, 2.591], [6.637, 8.351, 5.664], [6.447, 6.935, 9.409], [7.606, 5.064, 6.661], [2.454, 4.046, 6.22], [4.927, 6.071, 6.228], [0.35, 3.092, 2.039], [0.336, 8.631, 0.498], [0.096, 6.902, 2.466], [2.714, 2.339, 2.551], [9.261, 0.773, 1.595], [5.023, 8.267, 7.641], [8.234, 2.492, 4.969], [8.017, 2.936, 2.315], [8.809, 6.606, 0.316], [8.556, 0.281, 6.557], [5.725, 0.756, 6.124], [7.803, 0.028, 3.888], [9.799, 0.448, 8.869], [9.413, 2.691, 10.09], [4.103, 8.146, 4.938], [1.949, 6.334, 7.591]], "Si": [[3.325, 3.185, 8.895], [7.376, 5.928, 0.02], [1.945, 2.582, 5.824], [9.28, 2.479, 1.408], [4.223, 7.692, 3.346], [4.63, 1.891, 6.435], [8.491, 4.584, 7.901], [7.956, 10.12, 2.323], [5.205, 7.778, 6.093], [9.534, 7.686, 1.262], [8.165, 3.586, 3.814], [6.613, 5.878, 3.006], [5.257, 9.79, 1.309], [1.552, 3.346, 3.062], [8.929, 9.592, 7.916], [2.943, 1.657, 1.119], [6.078, 8.414, 8.883]]}}, "run_times": ["a learned potential's quench at 7 K/ps in LAMMPS, 4 melts to a run, 4 runs (401 atoms): 2,753 to 4,219 s each on 4 vCPUs (AMD EPYC, Intel Xeon).", "a learned potential's quench of 6 small cells in LAMMPS (84 atoms): 186 s on 4 vCPUs (Intel Xeon).", "r²SCAN relaxation, 6 runs (76 to 84 atoms): 15 to 30 s each on 16 vCPUs (AMD EPYC, Intel Xeon).", "r²SCAN single point, 6 runs (76 to 84 atoms): 5 to 10 s each on 16 vCPUs (AMD EPYC, Intel Xeon).", "HSE06 single point, 6 runs (76 to 84 atoms): 11 to 61 s each on 16 vCPUs (AMD EPYC, Intel Xeon)."]}